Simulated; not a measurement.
{"material": "P4/mmm CoPt(001) on Fm-3m MgSe(100)", "family": "metals on semiconductors and insulators", "design": {"substrate": "MgSe", "film": "CoPt", "fit": 1}, "method": "One abrupt interface between two stoichiometric slabs in vacuum, at 0 K, with the film strained to the substrate. Indices are on the axes of each space group's standard setting. Each crystal was relaxed beforehand in r²SCAN+rVV10 in VASP. The learned potential PET-MAD ranked its faces and endings, and with D3 chose the arrangement, and but for magnetic metals and some other magnets set the film's thinning and inner displacements and each slab's far face, which DFT holds as they are. r²SCAN+rVV10 in our DFT code (PAW, 480 eV, dipole correction) relaxed up to 6 Å on each side of the interface, and the same atoms of each slab alone, for up to three pairs of endings. The values are those of the pair with the highest work of separation less the cost of its two cuts, which is the potential's less what the bare slabs gain in DFT. Band edges are those of the unstrained bulk crystals in HSE06, plus any spin–orbit shift from r²SCAN in VASP, lined up by the atoms' potentials in each slab's middle, and followed to the interface along any field there.", "check_against_measurements": {"summary": "The barriers were compared with published measurements on 249 pairs, whatever face was measured and with a pair's two barriers related by its measured gap, and were 0.45 eV off for electrons and 0.53 for holes (root mean square), with the largest misses on wide gaps. Their differences between two substrates under one metal beat predicting none, though for electrons only narrowly without the gaps of over 5 eV, but those between two metals on one substrate didn't: they were 0.44 eV off against 0.38, though 70% of those measured at 0.2 eV or more had the right sign. The works were compared with those of 62 pairs, mostly from liquid drops on ceramics or glass and then raised by 28% (the median by which the solid metals' calculated surface energies exceed their liquids' measured surface tensions), and were 0.76 J/m² too high on average, most of all on nitrides, SiC and diamond, and their differences were worse than predicting none (1.04 against 0.54 J/m²). The dipole is unchecked. Where two metals' barriers were calculated to differ by 0.65 eV or more, the measured difference was typically a third of that, so a ranking of metals is the calculation's, and may not hold in real contacts. The 25 electron barriers that were calculated at 0.6 eV or less, with 1.5 eV or more for holes, were 0.5 eV too low on average. About a fifth of the library was added after this comparison: most of its magnets, ordered alloys and semimetals, every crystal of over 24 atoms, and those with Pr, Nd or a noble gas. Eleven electron barriers with those metals, seven of them Cr's, were then 0.77 eV off, or 0.43 without Cr on BN, which was 2.2 eV too low. Three more were stopped unfinished.", "properties": {"electron barrier": {"bar": "missed, with an error in a change of substrate of 0.63 eV, against a bar of 0.40 and 1.31 for predicting no change", "least_change_taken_as_resolved": "0.65 eV"}, "hole barrier": {"bar": "missed, with an error in a change of substrate of 0.80 eV, against a bar of 0.40 and 1.71 for predicting no change", "least_change_taken_as_resolved": "0.8 eV"}}, "failed": {"a barrier's change between two metals on one substrate": "an error of 0.44 eV, against a bar of 0.40 and 0.38 for predicting no change", "work of separation": "an error in a change of 1.04 J/m², against a bar of 0.45 and 0.54 for predicting no change"}}, "known_limit": "Against measurements of liquid metals on crystals with a gap, this method's works of separation did worse than predicting no change. They are those of ideal, clean faces, and can be many times the measured ones, above all on diamond, SiC and nitrides. Our DFT code often warns that a k-mesh, which is shifted off Γ, lacks the crystal's symmetry. For 107 bulk crystals with that warning, the HSE06 gaps were within 0.1 eV of VASP's. Its effect on the slabs is untested.", "warnings": ["Nothing tests how far the two crystals would react in time, or whether this interface could be grown. Other faces, endings or oxygen contents can give very different values."], "caution": "Some of these results are doubtful; see the notes after them.", "substrate": {"formula": "MgSe", "space_group": "Fm-3m", "lattice_lengths_A": [5.451, 5.451, 5.451], "face": "(100)", "cells_in_the_ending": 1, "outer_planes_before_relaxing": "MgSe, MgSe at 2.7 Å", "on_the_relaxed_bare_face": "each element's outermost atom lies at a depth of 0.0 Å for Se and 0.2 Å for Mg", "hse06_gap_eV": 2.54, "r2scan_rvv10_gap_without_spin_orbit_coupling_eV": 2.47, "spin_orbit_coupling_included": true, "bare_ionisation_energy_eV": 5.51, "bare_electron_affinity_eV": 2.98}, "film": {"formula": "CoPt", "space_group": "P4/mmm", "lattice_lengths_A": [2.672, 2.672, 3.711], "face": "(001)", "cells_in_the_ending": 1, "outer_planes_before_relaxing": "Co, Pt at 1.9 Å", "on_the_relaxed_bare_face": "each element's outermost atom lies at a depth of 0.0 Å for Co and 1.8 Å for Pt", "note": "The lattice lengths are the unstrained crystal's, and the bare levels the strained film's.", "bare_work_function_eV": 4.41}, "fit": "2 cells of CoPt(001) on 1 of MgSe(100), with [1-10] along [011], in 14.9 Å² and 30 atoms; the film is strained by +2.0% and +2.0% in the plane and −2.2% along its normal", "values": {"electron_barrier_eV": -0.17, "hole_barrier_eV": 2.71, "work_of_separation_J_per_m2": 1.58, "shortest_distance_across_A": 2.71, "interface_dipole_eV": 1.6}, "standard_errors": {"electron_barrier_eV": 0.2, "hole_barrier_eV": 0.2, "interface_dipole_eV": 0.2}, "definitions": {"electron_barrier_eV": "The substrate's conduction edge less the Fermi level.", "hole_barrier_eV": "The Fermi level less the substrate's valence edge.", "work_of_separation_J_per_m2": "The energy to part the interface into two relaxed slabs, with the film still strained.", "shortest_distance_across_A": "The shortest distance between an atom of the substrate and one of the film.", "interface_dipole_eV": "How far joining raises the film's levels against the substrate's, from where a common vacuum level puts them.", "standard_errors": "Rough allowances for tied endings, a field in a slab, charge in r²SCAN's bands or a semimetal's gap on the k-mesh. They aren't statistical, and leave out the method's own error."}, "search": ["the learned potential PET-MAD, with D3's dispersion, relaxed 32 placings of 2 pairs of endings, and has a work of separation of 2.72 J/m² for this one", "MgSe ends, before relaxing and in one cell of its face, in MgSe, MgSe at 2.7 Å", "CoPt ends, before relaxing and in one cell of its face, in Co, Pt at 1.9 Å", "the potential has no spin, and was given Ni in place of Co", "in the search, ferromagnetic CoPt kept its bulk's structure throughout"], "other_endings": ["in the same DFT with CoPt ending in Pt, Co at 1.9 Å, which ranks 0.21 J/m² behind: electron barrier 0.82 eV, hole barrier 1.72 eV, dipole +1.46 eV and work of separation 1.36 J/m², with a bare work function of 5.26 eV for CoPt and Pt–Mg nearest across (its joined cell's furthest atom, of Pt, moved 0.09 Å)"], "bonding": "shortest distance across 2.71 Å (Co–Se, the film's atom first); contacts within 1.17 times their covalent radii and 0.7 Å of both atoms' shortest: Co–Se 26.9 per nm² at 2.71–2.72 Å, Co–Mg 26.9 per nm² at 2.75 Å", "structure": {"cell_A": [[3.854, 0.0, 0.0], [0.0, 3.854, 0.0], [0.0, 0.0, 44.8]], "symbols": "Mg Se Mg Se Mg Se Mg Se Mg Se Mg Se Mg Se Pt Co Pt Co Pt Co Pt Co Pt Co Pt Co Pt Co Pt Co", "substrate_atoms": 14, "positions_from_the_learned_potential_A": [[0.01, 3.85, 7.25], [1.93, 1.92, 7.04], [1.93, 1.93, 9.77], [3.85, 3.85, 9.88], [0.0, 3.85, 12.57], [1.93, 1.93, 12.57], [1.93, 1.93, 15.29], [0.0, 3.85, 15.29], [0.0, 3.85, 18.02], [1.93, 1.93, 18.02], [1.92, 1.93, 20.68], [3.85, 0.0, 20.78], [3.85, 3.85, 23.34], [1.92, 1.93, 23.56], [3.85, 3.85, 37.76], [3.85, 1.93, 35.95], [3.85, 3.85, 34.14], [3.85, 1.93, 32.32], [3.85, 3.85, 30.51], [3.85, 1.93, 28.69], [3.85, 3.85, 26.88], [3.85, 1.93, 25.06], [1.92, 1.93, 37.76], [1.92, 3.85, 35.95], [1.92, 1.93, 34.14], [1.92, 3.85, 32.32], [1.92, 1.93, 30.51], [1.92, 3.85, 28.69], [1.92, 1.93, 26.88], [1.92, 3.85, 25.06]], "relaxed_positions_A": [[0.01, 3.85, 7.25], [1.93, 1.92, 7.04], [1.93, 1.93, 9.77], [3.85, 3.85, 9.88], [0.0, 3.85, 12.57], [1.93, 1.93, 12.57], [1.93, 1.93, 15.29], [0.0, 3.85, 15.29], [0.0, 3.85, 18.02], [1.93, 1.93, 18.02], [1.93, 1.93, 20.75], [3.85, 0.0, 20.75], [3.85, 3.85, 23.45], [1.93, 1.93, 23.5], [3.85, 3.85, 38.1], [3.85, 1.93, 36.28], [3.85, 3.85, 34.47], [3.85, 1.93, 32.65], [3.85, 3.85, 30.84], [3.85, 1.93, 29.03], [3.85, 3.85, 27.22], [3.85, 1.93, 25.41], [1.92, 1.93, 38.1], [1.92, 3.85, 36.28], [1.92, 1.93, 34.47], [1.92, 3.85, 32.65], [1.92, 1.93, 30.84], [1.92, 3.85, 29.03], [1.92, 1.93, 27.25], [1.92, 3.85, 25.41]], "largest_force_eV_per_A": 0.078}, "notes_on_the_results": {"warnings": ["The Fermi level has reached r²SCAN's own conduction band, whose carriers hold it back, so the barriers are less sure. The edges are read just behind the relaxed atoms.", "A negative barrier's size isn't reliable, since the edges were corrected after the charge had settled, and the k-mesh misses the band's extremum. It means that there is little or no barrier, and that the other is about the gap."]}, "run_times": ["structure search with the learned potential PET-MAD and D3 (30 atoms): 64 s on 16 vCPUs (AMD EPYC).", "r²SCAN+rVV10 potentials and edges of a bulk crystal in our DFT code (2 atoms): 5 s on 16 vCPUs (AMD EPYC).", "HSE06 band edges of a bulk crystal in our DFT code (2 atoms): 6 s on 16 vCPUs (AMD EPYC).", "r²SCAN+rVV10 relaxation of a slab in our DFT code, 6 runs (14 to 30 atoms): 23 to 2,078 s each on 16 vCPUs (AMD EPYC, Intel Xeon).", "r²SCAN+rVV10 single point of a slab in our DFT code, 5 runs (14 to 30 atoms): 19 to 702 s each on 16 vCPUs (Intel Xeon)."]}